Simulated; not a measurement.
{"formula": "Ba3Zn9In2", "space_group": "Immm", "property": "plasma frequency and Fermi velocity", "method": {"name": "r²SCAN", "program": "The DFT code and BoltzTraP2 26.3.1", "known_error": "In our tests on 28 metals, its plasma frequencies missed the measured ones by 13% in the median and were mostly too high, most of all in the magnets Fe and FeSn, at 1.7 and 2.6 times the measured."}, "notes": ["BoltzTraP2 interpolated the bands from 2037 irreducible k-points. The sums over the Fermi surface are at 300 K, without spin–orbit coupling. The plasma frequency is Drude's, unscreened. All electrons are taken to have one mean free path λ, which isn't calculated. Correlations that make electrons heavier are left out."], "structure": {"cell": {"a": 4.678, "b": 9.29, "c": 15.031}, "sites": [["Ba", "2a", 0, 0, 0], ["Ba", "4i", 0, 0, 0.289], ["Zn", "2d", 0.5, 0, 0.5], ["Zn", "8l", 0, 0.2804, 0.1343], ["Zn", "8l", 0, 0.3581, 0.3456], ["In", "4h", 0, 0.1791, 0.5]], "relaxed_in": "r²SCAN", "starting_structure": "a guess, made by putting other elements into a known structure and scaling its cell"}, "values": {"plasma_frequency_eV": 3.41, "rms_fermi_velocity_1e5_m_per_s": 4.75, "resistivity_times_mean_free_path_1e-16_ohm_m2": 22.4, "lowest_plasma_frequency_eV": 2.87, "highest_plasma_frequency_eV": 3.67, "resistivity_times_mean_free_path_along_best_axis_1e-16_ohm_m2": 18.4, "resistivity_times_mean_free_path_along_worst_axis_1e-16_ohm_m2": 33.3}, "ground_state": {"method": "r²SCAN", "program": "dft", "energy_above_hull_meV_per_atom": 145, "magnetic_order": "none"}, "notes_on_the_results": {"notes": ["The plasma frequency is 3.67 eV along a, 3.64 along c and 2.87 along b, with a root mean square of 3.41. On their own k-mesh, these sums have 0.46 states per eV and atom at the Fermi level.", "The resistivity times λ is 18.4 × 10⁻¹⁶ Ω m² along c, 20.3 along a and 33.3 along b, with a harmonic mean of 22.4."]}, "run_times": {"this_property": ["r²SCAN single point with band energies, 9 runs (14 atoms, 135 k-points): from 9 s (bands at 48 k-points) to 70 s (bands at 2,037 k-points) on 16 vCPUs, summing to 6.1 min.", "BoltzTraP2, band interpolation and Boltzmann transport, 5 runs (14 atoms, 7 bands): from 2 s (120 irreducible k-points) to 20 s (2,037 irreducible k-points) on 4 vCPUs (AMD EPYC), summing to 35 s.", "Together these used 99 vCPU-minutes."]}}